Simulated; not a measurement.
{"property": "nucleation of a metal on a surface: a small cluster, flat against heaped", "metal": "Nb", "atoms": 5, "substrate": "TiN(111), with a full layer of NH in the places of the next N", "series": ["Nb clusters on TiN(111), with a full layer of NH in the places of the next N, by the number of atoms", "Clusters of 5 atoms on TiN(111), with a full layer of NH in the places of the next N, by the metal", "Clusters of 5 Nb atoms, by the substrate"], "slab": "The slab was cut from the bulk crystal, with 7 atomic layers, of which 4 are Ti. The lowest 3 are held at the bulk's places. A held layer of O covers its back. Its cell has 120 atoms. The full, ordered layer is an idealised ending.", "method": "Plane-wave PAW DFT, with a dipole correction, a 3×3 k-mesh and 0.15 eV of Gaussian smearing, from which the energies are extrapolated to none. r²SCAN+rVV10 (cutoff 570 eV) chose the structures. RPBE (510 eV) and PBEsol (510 eV) relaxed those again wherever they give a value, with no wider search. All are on r²SCAN+rVV10's lattice. In the DFT code each final energy had a search for lower electronic states with collinear spins, which doesn't try every magnetic order. There is no spin–orbit, zero-point or thermal term, and no vibrations were calculated. The free atom is in each method's lowest state, which needn't be the real atom's.", "search": "The learned potentials PET-MAD-S v1.6.0 and PET-OMat-S v1.0.0 (with D3) and a third one relaxed 566 random, grown and altered starts, some of them as deep as the lone adatom, and any that split or came within 4.3 Å of its periodic image was dropped. r²SCAN+rVV10 at 450 eV on a 2×2 k-mesh shifted off Γ began to relax 30 of their low structures, and went on with 10, of which 6 had the full settings. A potential also chose some of the relaxations' steps, but every structure here ends on DFT's own forces (at most 0.06 eV/Å, or 0.08 in the other relaxed methods).", "definitions": "A cluster is heaped if an atom sits on top of others, or stands over 1.2 Å above one and clearly further from the slab, so an upright one counts. Any other is called flat, and can be tilted, puckered or even three-dimensional. Either may be a saddle. One under which a bond of the slab has parted counts apart, as reacted. Reactions, alloying and defects weren't searched for. But for their difference, the energies are of the lower of flat and heaped, and a positive binding is a gain.", "known_errors": "This method missed our own marks against measurements. In r²SCAN+rVV10, dimers' binding on metals had a median error of 47% (0.09 eV; always guessing the measured median gives 34%), too strong in 6 of 14, with the right sign in 10 of 11 changes over 0.1 eV. Lone atoms' binding, nearly all on metals, had a median error of 26% (0.53 eV; always guessing the measured median gives 15%), too strong in 21 of 26, with the right sign in 48 of 62 changes over 0.1 eV. Whether the flat cluster of six is the lower gave the observed wetting in 50 of 59 pairs, and wrongly said 'wets' in 9 and 'does not wet' in 0, while guessing that metals alone are wetted gets 50. No nitride, silica or passivated face was among these. A search of twice the effort from another seed, on 25 random pairs of this sort, ended over 0.1 eV lower for 8 of 129 structures and as much higher for 1 (by at most 1.2 eV, or 11% of that one's binding against free atoms). It found 6 forms that the first hadn't, and missed 3. With a denser mesh (and a metal one layer thicker) or a wider sheet, the binding per atom of 12 clusters of four against free atoms moved by at most 0.09 eV (2%). Heaped less flat moved by at most 0.11 eV (10% of its mean size), but for one case whose new search missed the lowest heap, by 2.0 eV.", "doubts": ["Some of these results are doubtful; see the notes after them."], "note": "Its flat form's atoms differ in height by 1.0 Å, so that form isn't a level layer.", "energies_eV": {"binding per atom, against lone adatoms": {"r²SCAN+rVV10": 0.42, "RPBE": 0.37, "PBEsol": 0.2}, "binding of the last atom, against a lone adatom": {"r²SCAN+rVV10": 0.12, "RPBE": 0.31, "PBEsol": -0.12}, "energy per atom over the bulk metal": {"r²SCAN+rVV10": 1.94, "RPBE": 1.79, "PBEsol": 1.76}, "binding per atom, against free atoms": {"r²SCAN+rVV10": 4.82, "RPBE": 4.59, "PBEsol": 5.95}, "binding against two clusters, of 3 and 2 atoms": {"r²SCAN+rVV10": 0.37, "RPBE": 0.79, "PBEsol": -0.18}}, "agreement_on_the_sign": {"binding per atom, against lone adatoms": "all 3 methods agree"}, "reacted_over_the_lowest_intact_in_r²SCAN+rVV10_eV": -9.92, "structures_in_r²SCAN+rVV10": {"surface_cell_ang": [[10.35, 0.0], [-5.17, 8.96]], "flat": {"shape": "planar", "raised_atoms": 0, "distances_between_neighbours_ang": [2.34, 2.42, 2.61, 2.64, 2.85, 3.15], "each_atom's_nearest_in_the_slab_ang": ["N 2.11, H 2.24", "N 2.18, N 2.21, N 2.40", "N 2.10, H 2.37, N 2.39", "N 1.98, N 2.01, N 2.06", "N 2.12, H 2.23"], "heights_over_the_clean_slab's_highest_atom_but_H_ang": [1.89, 1.62, 1.85, 1.12, 2.17], "largest_move_of_a_slab_atom_but_H_ang": 0.45, "bader_charge_e": 3.47, "atoms'_Hirshfeld_moments_muB": [0.4, -0.1, 0.9, -0.5, -0.1], "moment_of_the_cell_muB": 0.5, "work_function_eV": 3.5, "binding_within_the_cluster_lifted_off_and_frozen_eV": 12.06, "binding_of_that_frozen_cluster_to_the_slab_eV": 8.72, "distance_to_its_periodic_image_ang": 5.1, "atoms_from_its_middle_ang": ["Nb 1.07 -1.64 0.16", "Nb 0.04 0.74 -0.11", "Nb -2.55 0.27 0.12", "Nb 2.69 2.37 -0.61", "Nb -1.25 -1.75 0.44"], "nearest_slab_atoms_ang": ["N 3.72 0.95 -1.52", "N 0.84 2.64 -1.34", "N 3.62 3.96 -1.51", "N -1.60 1.10 -1.56", "N 1.09 -0.46 -1.59", "N -1.59 -2.10 -1.62", "H -2.44 -2.59 -1.24", "H 2.06 -0.22 -1.26", "H -1.86 2.07 -1.26", "N -4.06 -0.48 -1.57", "N 1.02 -3.38 -1.57", "H 4.27 0.50 -0.77", "H -4.56 -0.96 -0.82", "H 4.05 4.52 -0.76", "H 0.31 3.34 -0.80", "H 1.19 -4.04 -0.80", "Ti 1.93 1.10 -2.85", "H 3.72 -1.99 -0.68", "Ti 1.88 4.02 -2.79", "Ti 4.53 2.51 -2.82", "H -4.14 2.55 -0.67", "Ti -0.71 -0.46 -2.77", "Ti 1.91 -2.03 -2.82", "Ti -3.34 0.99 -2.81", "N 3.63 -1.95 -1.70", "N -4.12 2.54 -1.69"]}, "heaped": {"shape": "three-dimensional", "raised_atoms": 2, "distances_between_neighbours_ang": [2.17, 2.61, 2.76, 2.76, 2.77, 2.83, 2.83, 2.96, 2.97], "each_atom's_nearest_in_the_slab_ang": ["N 2.09, N 2.14, N 2.14", "N 3.66", "H 3.00, N 3.35", "N 2.09, N 2.09, N 2.13", "N 2.08, N 2.14, N 2.14"], "heights_over_the_clean_slab's_highest_atom_but_H_ang": [1.31, 3.59, 3.54, 1.24, 1.31], "largest_move_of_a_slab_atom_but_H_ang": 0.69, "bader_charge_e": 2.79, "atoms'_Hirshfeld_moments_muB": [0.0, 0.0, 0.0, 0.0, 0.0], "moment_of_the_cell_muB": 0.0, "work_function_eV": 3.06, "binding_within_the_cluster_lifted_off_and_frozen_eV": 15.32, "binding_of_that_frozen_cluster_to_the_slab_eV": 8.77, "distance_to_its_periodic_image_ang": 7.4, "atoms_from_its_middle_ang": ["Nb 0.58 1.39 -0.89", "Nb -0.73 -0.01 1.39", "Nb 1.44 0.01 1.34", "Nb -1.88 0.00 -0.96", "Nb 0.58 -1.38 -0.89"], "nearest_slab_atoms_ang": ["N 1.68 0.00 -1.99", "N -1.34 1.88 -1.68", "N -1.33 -1.87 -1.70", "N -3.72 0.00 -2.03", "N 1.47 2.96 -2.03", "N 1.47 -2.96 -2.04", "H -4.34 0.00 -1.21", "H 2.57 0.00 -1.43", "H 1.92 3.45 -1.25", "H 1.91 -3.46 -1.25", "H -1.79 -2.56 -1.07", "H -1.79 2.56 -1.05", "Ti -2.83 1.53 -3.24", "Ti -2.83 -1.53 -3.24", "Ti -0.20 0.00 -3.39", "Ti -0.29 3.02 -3.22", "Ti -0.29 -3.02 -3.23", "Ti 2.38 -1.51 -3.32", "Ti 2.38 1.51 -3.32"]}, "reacted": {"shape": "planar", "distances_between_neighbours_ang": [2.74, 2.77, 2.77, 2.81, 2.81, 2.9, 2.9], "each_atom's_nearest_in_the_slab_ang": ["H 1.96, H 1.96, N 2.11, N 2.11, N 2.21", "H 1.96, H 1.97, N 2.06, N 2.17, N 2.19", "H 1.96, H 1.97, N 2.06, N 2.17, N 2.19", "H 1.99, H 2.01, N 2.03, N 2.03, N 2.15", "H 1.99, H 2.01, N 2.03, N 2.03, N 2.15"], "heights_over_the_clean_slab's_highest_atom_but_H_ang": [1.39, 1.38, 1.38, 1.27, 1.27], "slab_bonds_parted": {"H–N": 5}, "largest_move_of_a_slab_atom_but_H_ang": 0.19, "bader_charge_e": 7.85, "atoms'_Hirshfeld_moments_muB": [0.0, 0.0, 0.0, 0.0, 0.0], "moment_of_the_cell_muB": 0.0, "work_function_eV": 3.69, "distance_to_its_periodic_image_ang": 5.6, "atoms_from_its_middle_ang": ["Nb 1.10 0.00 0.05", "Nb -1.46 1.37 0.04", "Nb -1.46 -1.37 0.04", "Nb 0.91 -2.80 -0.07", "Nb 0.91 2.80 -0.07"], "nearest_slab_atoms_ang": ["H -0.46 -2.47 1.33", "H -0.46 2.47 1.32", "H 1.59 -1.46 1.27", "H 1.58 1.46 1.27", "H -2.33 0.00 1.17", "N -0.75 3.02 -1.20", "N -0.75 -3.02 -1.20", "N 1.90 -1.46 -1.24", "N 1.90 1.46 -1.24", "N -0.67 0.00 -1.28", "N 1.85 4.39 -1.17", "N 1.85 -4.39 -1.17", "N -3.23 1.50 -1.20", "N -3.23 -1.50 -1.20", "H 2.22 -4.85 -0.33", "H 2.22 4.85 -0.33", "H -3.90 1.36 -0.43", "H -3.90 -1.36 -0.43", "Ti 0.15 1.53 -2.45", "Ti 0.15 -1.53 -2.45", "Ti 2.71 0.00 -2.38", "Ti 0.10 -4.50 -2.37", "Ti 0.10 4.51 -2.37", "Ti 2.79 -2.94 -2.42", "Ti 2.79 2.94 -2.42", "Ti -2.46 0.00 -2.49", "Ti -2.39 -3.04 -2.38", "Ti -2.39 3.04 -2.38", "H 4.41 0.00 -0.32"]}}, "lone_adatom": {"binding_against_the_free_atom_eV": {"r²SCAN+rVV10": 4.4, "RPBE": 4.22, "PBEsol": 5.75}, "in_r²SCAN+rVV10": {"each_atom's_nearest_in_the_slab_ang": ["N 1.97, N 1.97, N 1.97"], "heights_over_the_clean_slab's_highest_atom_but_H_ang": [1.06], "largest_move_of_a_slab_atom_but_H_ang": 0.22, "bader_charge_e": 1.33, "atoms'_Hirshfeld_moments_muB": [0.0], "moment_of_the_cell_muB": 0.0, "work_function_eV": 2.72}}, "free_atom's_unpaired_electrons": {"r²SCAN+rVV10": 5.0, "RPBE": 5.0, "PBEsol": 5.0}, "bulk_metal_cohesive_energy_eV": {"r²SCAN+rVV10": 6.76, "RPBE": 6.39, "PBEsol": 7.7}, "clean_slab_in_r²SCAN+rVV10": {"work_function_eV": 2.51}, "other_runs": "Those of the lone adatom, the clean slab and the other references are in this pair's record of two atoms, and each smaller cluster's in its own.", "notes_on_the_results": {"doubts": ["With 5 Nb, a flat structure that was about 2.1 eV lower on the rough settings didn't keep that form as it was relaxed further. So the flat one that is left lies high, and the energies that would rest on it are left out.", "With 4 and 5 Nb a learned potential gave a lower structure that came too near its periodic image, such as an endless chain, so a larger cell may hold a lower and longer shape.", "With 1, 2, 3, 4 and 5 Nb a reacted structure lies lower in r²SCAN+rVV10, so the intact ones that the energies use are only metastable.", "The program questioned the state or energy of the free atom in PBEsol (fractionally_occupied_shell)."]}, "run_times": ["relaxations with a learned potential, and not DFT, 5 runs (125 atoms): 1 to 38 s each on one shared H100.", "search for a cluster's structures on the learned potential PET-MAD-S v1.6.0 (125 atoms): 1,279 s on 8 vCPUs (AMD EPYC).", "search for a cluster's structures on the learned potential PET-OMat-S v1.0.0 (125 atoms): 826 s on 8 vCPUs (AMD EPYC).", "r²SCAN+rVV10 points of a first look at a cluster, in the DFT code, 10 runs (125 atoms): 10 to 20 s each on one H100.", "r²SCAN+rVV10 points of a first look at a cluster (first steps chosen on PET-OMat-S v1.0.0, corrected to them), in the DFT code, 12 runs (125 atoms): 17 to 51 s each on one H100.", "r²SCAN+rVV10 points of a first look at a cluster (first steps chosen on PET-MAD-S v1.6.0, corrected to them), in the DFT code, 7 runs (125 atoms): 20 to 28 s each on one H100.", "r²SCAN+rVV10 points that relax a cluster (first steps chosen on PET-OMat-S v1.0.0, corrected to them), in the DFT code, 5 runs (125 atoms): 19 to 38 s each on one H100.", "r²SCAN+rVV10 points that relax a cluster (first steps chosen on PET-MAD-S v1.6.0, corrected to them), in the DFT code, 2 runs (125 atoms): 22 to 29 s each on one H100.", "r²SCAN+rVV10 points that relax a cluster, with the search for lower states, in the DFT code, 4 runs (125 atoms): 65 to 134 s each on one H100.", "r²SCAN+rVV10 points that relax a cluster, with the search for lower states (first steps chosen on PET-OMat-S v1.0.0, corrected to them), in the DFT code, 3 runs (125 atoms): 81 to 231 s each on one H100.", "search for a cluster's structures at the lone adatom's depth, on the learned potential PET-MAD-S v1.6.0, 3 runs (125 atoms): 204 to 315 s each on 16 vCPUs (AMD EPYC, Intel Xeon).", "search for a cluster's structures at the lone adatom's depth, on the learned potential PET-OMat-S v1.0.0, 3 runs (125 atoms): 165 to 206 s each on 16 vCPUs (AMD EPYC, Intel Xeon).", "r²SCAN+rVV10 points that relax a cluster, with the search for lower states (first steps chosen on PET-MAD-S v1.6.0, corrected to them), in the DFT code (125 atoms): 70 s on one H100.", "RPBE points that relax a cluster, with the search for lower states (first steps chosen on PET-OMat-S v1.0.0, corrected to them), in the DFT code, 2 runs (125 atoms): 44 to 71 s each on one H100.", "PBEsol points that relax a cluster, with the search for lower states (first steps chosen on PET-OMat-S v1.0.0, corrected to them), in the DFT code, 2 runs (125 atoms): 39 to 64 s each on one H100.", "r²SCAN+rVV10 single points of a cluster lifted off its slab, with the search for lower states, in the DFT code, 2 runs (5 atoms): 16 to 19 s each on one H100."]}